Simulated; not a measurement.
{"property": "segregation of a dopant, solute or vacancy to a planar fault", "host": "CdTe", "host_structure": "zinc-blende", "fault": "coherent twin boundary on (1 1 1)", "guest": "Fe on a site of Cd, at a charge of +1", "series": ["Guests on sites of Cd at the coherent twin boundary on (1 1 1) in zinc-blende CdTe"], "definition": "A segregation energy is that of the cell with the guest at a site, less that with it at the reference, 9.0 Å from the fault's middle. A negative one means that the fault binds the guest. The twin is a rotated one, which keeps the crystal's polarity. The cell has a uniform background of opposite charge, and no free carriers. The record is for this charge alone, which needn't be the stable one. The fault is polar: in r²SCAN an electron's potential energy steps by +0.008 eV across it, as the height rises towards the cation face. So a positive guest lies 0.008 eV higher anywhere below the fault, until free carriers screen the step. Its energies are shifted to count from the crystal on the other side, with the repeated cell's own field taken out. Every method takes r²SCAN's step, so they agree more than they otherwise would.", "method": "r²SCAN, with plane waves and PAW, in a fixed periodic cell of 240 sites, in which the faults lie 19 Å apart and the guest 16.1 Å from its images. The learned potential PET-MAD, which knows no charge, relaxed 20 starts, with the guest or its neighbours pushed off each site. r²SCAN relaxed every atom, from each ideal site, shaken and without symmetry. The plane waves faded out smoothly about a cutoff of 510 eV, with Gaussian smearing of 0.01 eV, and energies are taken to zero width. The k-mesh was 2×2×1, shifted off Γ. The DFT code's search for lower electronic states ran on each final structure, and included magnetic ones. HSE06 and PBEsol repeated the main sites as single points on r²SCAN's structures, at 390 and 390 eV. The structures were scaled by 0.990 for PBEsol, which brings the pure host to that functional's own volume. There is no spin–orbit coupling, and no vibration or temperature. Neighbours are listed out to 3.46 Å, or to 1.22 times the nearest one's distance if that is more.", "known_errors": "No segregation energy has been checked against a measurement. Wider or longer cells moved ten guests' energies by 0.003 eV (3%) on average, and at most by 0.019. A search with about three times the starts, and harder shakes, changed one of 32 cases drawn at random by over 0.01 eV: an interstitial H, by 0.08. None of those guests had a lone pair.", "segregation_energy_on_the_site_nearest_the_fault's_middle_eV": {"r2SCAN": 0.004, "HSE06": 0.005, "PBEsol": 0.0}, "agreement": "Every method is within 0.01 of zero.", "sites": [{"height_ang": -1.42, "segregation_energy_eV": {"r2SCAN": 0.004, "HSE06": 0.005, "PBEsol": 0.0}, "r2SCAN": {"without_the_guest": {"stacking": "hexagonal", "neighbours_ang": "4 Te at 2.842", "bader_charge_e": 0.62}, "neighbours_ang": "1 Te at 2.634, 3 Te at 2.640", "move_off_the_site_ang": 0.0, "bader_charge_e": 0.87, "moment_muB": 3.7, "gap_on_a_mesh_that_misses_the_band_edges_eV": 0.55}}, {"height_ang": 2.37, "segregation_energy_eV": {"r2SCAN": 0.005, "HSE06": 0.002, "PBEsol": 0.005}, "r2SCAN": {"without_the_guest": {"stacking": "cubic", "neighbours_ang": "4 Te at 2.840", "bader_charge_e": 0.62}, "neighbours_ang": "1 Te at 2.631, 3 Te at 2.638", "move_off_the_site_ang": 0.0, "bader_charge_e": 0.87, "moment_muB": 3.7, "gap_on_a_mesh_that_misses_the_band_edges_eV": 0.55}}, {"height_ang": -5.21, "segregation_energy_eV": {"r2SCAN": 0.007}, "r2SCAN": {"without_the_guest": {"stacking": "cubic", "neighbours_ang": "4 Te at 2.840", "bader_charge_e": 0.62}, "neighbours_ang": "1 Te at 2.631, 3 Te at 2.638", "move_off_the_site_ang": 0.01, "bader_charge_e": 0.87, "moment_muB": 3.7, "gap_on_a_mesh_that_misses_the_band_edges_eV": 0.55}}, {"height_ang": 6.16, "segregation_energy_eV": {"r2SCAN": 0.002}, "r2SCAN": {"without_the_guest": {"stacking": "cubic", "neighbours_ang": "4 Te at 2.840", "bader_charge_e": 0.62}, "neighbours_ang": "1 Te at 2.632, 3 Te at 2.638", "move_off_the_site_ang": 0.0, "bader_charge_e": 0.87, "moment_muB": 3.7, "gap_on_a_mesh_that_misses_the_band_edges_eV": 0.55}}, {"height_ang": -9.0, "role": "the reference", "stands_at_eV": 0.008, "r2SCAN": {"without_the_guest": {"stacking": "cubic", "neighbours_ang": "4 Te at 2.840", "bader_charge_e": 0.62}, "neighbours_ang": "1 Te at 2.633, 3 Te at 2.638", "move_off_the_site_ang": 0.0, "bader_charge_e": 0.87, "moment_muB": 3.7, "gap_on_a_mesh_that_misses_the_band_edges_eV": 0.56}}], "clean_fault_r2SCAN": {"energy_mJ_per_m2": 4.6, "expansion_along_the_normal_ang": 0.01, "volume_for_each_site_ang3": 35.27}, "perfect_crystal_r2SCAN": {"space_group": "F-43m (216)", "unstrained_cell_to_which_the_indices_refer": {"a_ang": 6.558, "b_ang": 6.558, "c_ang": 6.558, "alpha": 90.0, "beta": 90.0, "gamma": 90.0}, "bulk_modulus_at_fixed_shape_and_sites_GPa": 40, "unstrained_gap_eV": 1.17}, "structures_r2SCAN": {"about": "The atoms are those nearest the guest, in Å from it, with z along the fault's normal.", "cell_ang": [[13.911, -8.031, 0.0], [0.0, 16.063, 0.0], [0.0, 0.0, 37.88]], "at_a_height_of_-1.42_ang": ["Fe 0.000 0.000 0.000", "Te 0.000 0.000 2.634", "Te 2.154 1.244 -0.885", "Te 0.000 -2.487 -0.886", "Te -2.154 1.243 -0.886", "Cd 4.614 -0.027 0.008", "Cd 2.330 -3.983 0.008", "Cd -2.284 4.009 0.008", "Cd 2.284 4.010 0.008", "Cd -2.331 -3.983 0.009", "Cd -4.615 -0.027 0.008", "Cd 2.285 1.320 -3.789", "Cd -2.286 1.319 -3.788", "Cd -0.001 -2.640 -3.789", "Cd 2.322 1.340 3.762", "Cd 0.000 -2.682 3.762", "Cd -2.322 1.341 3.762"], "at_the_reference": ["Fe 0.000 0.000 0.000", "Te 0.001 0.000 2.633", "Te 2.155 1.244 -0.877", "Te 0.000 -2.488 -0.877", "Te -2.154 1.244 -0.877", "Cd 0.000 -2.638 -3.781", "Cd -2.285 1.319 -3.781", "Cd 2.285 1.319 -3.781", "Cd -2.323 -1.342 3.753", "Cd 2.324 -1.342 3.752", "Cd 0.001 2.683 3.753", "Cd 2.289 4.008 0.013", "Cd 4.616 -0.023 0.013", "Cd -2.327 -3.987 0.013", "Cd 2.328 -3.986 0.012", "Cd -4.616 -0.023 0.012", "Cd -2.288 4.009 0.012"]}, "run_times": ["r²SCAN relaxation of the perfect crystal, in the DFT code (2 atoms): 9 s on 8 vCPUs (AMD EPYC).", "r²SCAN relaxation of a fault, with single points of it and of the perfect crystal, in the DFT code, 2 runs (20 to 36 atoms): 92 to 257 s each on 16 vCPUs (AMD EPYC).", "a search of a guest's sites and forms on the learned potential PET-MAD (240 atoms): 77 s on 16 vCPUs (Intel Xeon).", "r²SCAN runs of the wide cell without a guest, in the DFT code, 2 runs (240 atoms): 196 to 356 s each on 16 vCPUs (AMD EPYC, AMD EPYC 9755).", "r²SCAN relaxation and single point of a guest at one site, in the DFT code, 5 runs (240 atoms): 91 to 103 s each on one H100.", "HSE06 single points on r²SCAN's structures, in the DFT code (240 atoms): 421 s on one H100.", "PBEsol search for the perfect crystal's volume, in the DFT code (2 atoms): 4 s on 8 vCPUs (AMD EPYC).", "PBEsol single points on r²SCAN's structures, in the DFT code, 3 runs (240 atoms): 1,350 to 1,562 s each on 16 vCPUs (Intel Xeon 6975P-C)."]}